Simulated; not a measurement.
{"formula": "Sr3Au9Ge2", "space_group": "Pnnm", "property": "plasma frequency and Fermi velocity", "method": {"name": "r²SCAN", "program": "The DFT code and BoltzTraP2 26.3.1", "known_error": "In our tests on 28 metals, its plasma frequencies missed the measured ones by 13% in the median and were mostly too high, most of all in the magnets Fe and FeSn, at 1.7 and 2.6 times the measured."}, "notes": ["BoltzTraP2 interpolated the bands from 8120 irreducible k-points. The sums over the Fermi surface are at 300 K, without spin–orbit coupling. The plasma frequency is Drude's, unscreened. All electrons are taken to have one mean free path λ, which isn't calculated. Correlations that make electrons heavier are left out."], "structure": {"cell": {"a": 9.63, "b": 13.807, "c": 4.557}, "sites": [["Sr", "2a", 0, 0, 0], ["Sr", "4g", 0.0056, 0.3159, 0], ["Au", "2d", 0, 0.5, 0.5], ["Au", "4g", 0.2228, 0.5017, 0], ["Au", "4g", 0.2633, 0.1321, 0], ["Au", "4g", 0.2762, 0.8672, 0], ["Au", "4g", 0.3992, 0.3391, 0], ["Ge", "4g", 0.3395, 0.6834, 0]], "relaxed_in": "r²SCAN", "starting_structure": "a guess, made by putting other elements into another crystal's structure, and relaxing or resizing it with learned potentials"}, "values": {"plasma_frequency_eV": 3.23, "rms_fermi_velocity_1e5_m_per_s": 4.8, "resistivity_times_mean_free_path_1e-16_ohm_m2": 24.7, "lowest_plasma_frequency_eV": 2.75, "highest_plasma_frequency_eV": 3.97, "resistivity_times_mean_free_path_along_best_axis_1e-16_ohm_m2": 17.3, "resistivity_times_mean_free_path_along_worst_axis_1e-16_ohm_m2": 31.6}, "ground_state": {"method": "r²SCAN", "program": "dft", "energy_above_hull_meV_per_atom": 5, "magnetic_order": "none"}, "notes_on_the_results": {"notes": ["The plasma frequency is 3.97 eV along c, 2.82 along a and 2.75 along b, with a root mean square of 3.23. On their own k-mesh, these sums have 0.37 states per eV and atom at the Fermi level.", "The resistivity times λ is 17.3 × 10⁻¹⁶ Ω m² along c, 31.2 along a and 31.6 along b, with a harmonic mean of 24.7."]}, "run_times": {"this_property": ["r²SCAN single point with band energies, 42 runs (28 atoms, 72 k-points): from 41 s (bands at 36 k-points) to 7.2 min (bands at 320 k-points) on 16 vCPUs, summing to 2.1 h.", "BoltzTraP2, band interpolation and Boltzmann transport, 6 runs (28 atoms): from 2 s (11 bands, 36 irreducible k-points) to 66 s (12 bands, 3,080 irreducible k-points) on 4 vCPUs (AMD EPYC), summing to 85 s.", "BoltzTraP2, band interpolation and Boltzmann transport (28 atoms, 12 bands, 8,120 irreducible k-points): 4.3 min on 32 vCPUs (Intel Xeon).", "Together these used 36 vCPU-hours."]}}